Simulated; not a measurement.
{"series": "Reactions of NbBr5 in the gas: abstraction at Nb–Br", "what_changes": "the other molecule", "about": "These values are gathered from the members' own records, and the series may have further members that aren't given here. A pair of members is compared in the methods that have both. The methods disagree on it if two put it in opposite orders, each by more than any stated margin, and it's otherwise too close to tell if one is within that margin. Signs are counted likewise. A percentage is null where the mean size is within the margin. Agreement between methods doesn't show that they're right.", "quantities": [{"quantity": "the reaction's enthalpy at 298 K, in kJ/mol", "methods_and_checks": ["Single points in def2-TZVPD in PySCF, on ωB97X-D3(BJ) structures (or in a few cases ωB97X-V's) that the learned potential OrbMol-v2 proposed, with harmonic thermal terms. Each is one reaction of free molecules in the gas, which was listed by rule, and the pair may react faster in another way. Against measurements on small molecules, ωB97M-V missed three of our five marks. Its reaction enthalpies are off by 7 kJ/mol on average (8%) in 27 cases with no transition metal, which passed, and by 20 (24%) in 14 with one, which missed. Its 16 rates of abstraction are off threefold on average, which passed. Its 12 other rates are off twentyfold, and their changes between like cases by 106%, which missed. The worst are its only two of transition metals: Ti(NMe2)4 with NH3 is ten million times too slow, for no known reason, and Fe(CO)4 with H2, which changes spin, 20,000 times too fast. Its 20 activation energies are off by 7 kJ/mol (42%), which missed. In that order CCSD(T), which lacks that Ti case, is off by 6%, 16%, elevenfold, eightfold and 21%. Four more cases have no calculated rate. Nearly all the rates are of silanes and germanes, and none is of Mo, W, Ru, Rh or Ir, nor of an exchange between centres, a silylation, an addition to an oxo or a transfer of O."], "members": [{"member": "NbBr5 + CH3 → NbBr4 + CH3Br", "ωB97M-V": -111.2, "PW6B95-D3(BJ)": -85.1, "PBE0-D3(BJ)": -83.5, "r²SCAN-D4": -49.3}, {"member": "NbBr5 + H → NbBr4 + HBr", "ωB97M-V": -179.3, "PW6B95-D3(BJ)": -151.2, "PBE0-D3(BJ)": -147.5, "r²SCAN-D4": -132.4}, {"member": "NbBr5 + SiCl3 → NbBr4 + SiBrCl3", "ωB97M-V": -204.6, "PW6B95-D3(BJ)": -166.1, "PBE0-D3(BJ)": -165.6, "r²SCAN-D4": -141.5}, {"member": "NbBr5 + SiH3 → NbBr4 + SiH3Br", "ωB97M-V": -206.4, "PW6B95-D3(BJ)": -174.3, "PBE0-D3(BJ)": -170.4, "r²SCAN-D4": -146.4}], "agreement": {"margin": 4.0, "all methods": {"on_each_member's_sign": {"agree": 4, "disagree": 0}, "on_each_pair's_order": {"agree": 5, "disagree": 0, "too_close_to_tell": 1}}, "PW6B95-D3(BJ) against ωB97M-V": {"on_each_member's_sign": {"agree": 4, "disagree": 0}, "on_each_pair's_order": {"agree": 5, "disagree": 0, "too_close_to_tell": 1}, "mean_difference": 31.2, "mean_absolute_difference_as_percent_of_the_mean_size": 17.8, "mean_absolute_difference_in_changes_between_members_as_percent_of_their_mean_size": 13.3}, "PBE0-D3(BJ) against ωB97M-V": {"on_each_member's_sign": {"agree": 4, "disagree": 0}, "on_each_pair's_order": {"agree": 5, "disagree": 0, "too_close_to_tell": 1}, "mean_difference": 33.6, "mean_absolute_difference_as_percent_of_the_mean_size": 19.2, "mean_absolute_difference_in_changes_between_members_as_percent_of_their_mean_size": 12.3}, "r²SCAN-D4 against ωB97M-V": {"on_each_member's_sign": {"agree": 4, "disagree": 0}, "on_each_pair's_order": {"agree": 5, "disagree": 0, "too_close_to_tell": 1}, "mean_difference": 58.0, "mean_absolute_difference_as_percent_of_the_mean_size": 33.1, "mean_absolute_difference_in_changes_between_members_as_percent_of_their_mean_size": 16.2}}}, {"quantity": "the enthalpy of the fastest path's highest saddle over the free reactants at 298 K, in kJ/mol", "methods_and_checks": ["Single points in def2-TZVPD in PySCF, on ωB97X-D3(BJ) structures (or in a few cases ωB97X-V's) that the learned potential OrbMol-v2 proposed, with harmonic thermal terms. Each is one reaction of free molecules in the gas, which was listed by rule, and the pair may react faster in another way. Against measurements on small molecules, ωB97M-V missed three of our five marks. Its reaction enthalpies are off by 7 kJ/mol on average (8%) in 27 cases with no transition metal, which passed, and by 20 (24%) in 14 with one, which missed. Its 16 rates of abstraction are off threefold on average, which passed. Its 12 other rates are off twentyfold, and their changes between like cases by 106%, which missed. The worst are its only two of transition metals: Ti(NMe2)4 with NH3 is ten million times too slow, for no known reason, and Fe(CO)4 with H2, which changes spin, 20,000 times too fast. Its 20 activation energies are off by 7 kJ/mol (42%), which missed. In that order CCSD(T), which lacks that Ti case, is off by 6%, 16%, elevenfold, eightfold and 21%. Four more cases have no calculated rate. Nearly all the rates are of silanes and germanes, and none is of Mo, W, Ru, Rh or Ir, nor of an exchange between centres, a silylation, an addition to an oxo or a transfer of O."], "members": [{"member": "NbBr5 + CH3 → NbBr4 + CH3Br", "ωB97M-V": 9.9, "PW6B95-D3(BJ)": -2.2, "PBE0-D3(BJ)": -2.3, "r²SCAN-D4": -2.4}, {"member": "NbBr5 + H → NbBr4 + HBr", "ωB97M-V": 7.2, "PW6B95-D3(BJ)": -3.5, "PBE0-D3(BJ)": -5.6, "r²SCAN-D4": -16.1}], "agreement": {"margin": 4.0, "all methods": {"on_each_member's_sign": {"agree": 0, "disagree": 1, "too_close_to_tell": 1}, "on_each_pair's_order": {"agree": 0, "disagree": 0, "too_close_to_tell": 1}}, "PW6B95-D3(BJ) against ωB97M-V": {"on_each_member's_sign": {"agree": 0, "disagree": 0, "too_close_to_tell": 2}, "on_each_pair's_order": {"agree": 0, "disagree": 0, "too_close_to_tell": 1}, "mean_difference": -11.4, "mean_absolute_difference_as_percent_of_the_mean_size": 133.3, "mean_absolute_difference_in_changes_between_members_as_percent_of_their_mean_size": null}, "PBE0-D3(BJ) against ωB97M-V": {"on_each_member's_sign": {"agree": 0, "disagree": 1, "too_close_to_tell": 1}, "on_each_pair's_order": {"agree": 0, "disagree": 0, "too_close_to_tell": 1}, "mean_difference": -12.5, "mean_absolute_difference_as_percent_of_the_mean_size": 146.2, "mean_absolute_difference_in_changes_between_members_as_percent_of_their_mean_size": null}, "r²SCAN-D4 against ωB97M-V": {"on_each_member's_sign": {"agree": 0, "disagree": 1, "too_close_to_tell": 1}, "on_each_pair's_order": {"agree": 0, "disagree": 0, "too_close_to_tell": 1}, "mean_difference": -17.8, "mean_absolute_difference_as_percent_of_the_mean_size": 208.2, "mean_absolute_difference_in_changes_between_members_as_percent_of_their_mean_size": null}}}]}